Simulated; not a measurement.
{"material": "Imma BaPbO₃(121) on P4₂/nmc ZrO₂(100)", "family": "junctions of semiconductors and insulators", "design": {"substrate": "ZrO2 P4_2/nmc", "film": "BaPbO3", "fit": 1}, "method": "One abrupt interface between two stoichiometric slabs in vacuum, at 0 K, with the film strained to the substrate. Indices are on the axes of each space group's standard setting. Each crystal was relaxed beforehand in r²SCAN+rVV10 in VASP. The learned potential PET-MAD ranked its faces and endings, and with D3 chose the arrangement, and but for magnetic metals and some other magnets set the film's thinning and inner displacements and each slab's far face, which DFT holds as they are. r²SCAN+rVV10 in our DFT code (PAW, 480 eV, dipole correction) relaxed up to 6 Å on each side of the interface, and the same atoms of each slab alone, for up to three pairs of endings. The values are those of the pair with the highest work of separation less the cost of its two cuts, which is the potential's less what the bare slabs gain in DFT. Band edges are those of the unstrained bulk crystals in HSE06, plus any spin–orbit shift from r²SCAN in VASP, lined up by the atoms' potentials in each slab's middle, and followed to the interface along any field there.", "check_against_measurements": {"summary": "The valence offsets were compared with published measurements on 103 pairs, whatever face was measured, and the conduction offsets on 40, many of them derived from measured gaps. They were 0.91 and 0.93 eV off (root mean square). Half of the valence offsets were within 0.38 eV, but 19 missed by over 1 eV, and the worst by 3.9 eV. Sorted afterwards, those with a face that is said to be made neutral by a partly filled plane, or with a warning of a field, did no better than predicting no change, and those with a gap of over 6 eV were about 1.2 eV off. The work and the dipole are unchecked. About a fifth of the library was added after this comparison: most of its magnets, ordered alloys and semimetals, every crystal of over 24 atoms, and those with Pr, Nd or a noble gas.", "properties": {"valence offset": {"bar": "missed, with a mean error in a change of 0.92 eV, against a bar of 0.35 and 1.76 for predicting no change", "least_change_taken_as_resolved": "0.95 eV"}, "conduction offset": {"bar": "missed, with a mean error in a change of 0.70 eV, against a bar of 0.35 and 1.42 for predicting no change", "least_change_taken_as_resolved": "0.95 eV"}}}, "known_limit": "Our DFT code often warns that a k-mesh, which is shifted off Γ, lacks the crystal's symmetry. For 107 bulk crystals with that warning, the HSE06 gaps were within 0.1 eV of VASP's. Its effect on the slabs is untested.", "warnings": ["Spin–orbit coupling may close or invert BaPbO₃'s gap, which these edges don't allow for, so they may be out by a few tenths of an eV.", "Nothing tests how far the two crystals would react in time, or whether this interface could be grown. Other faces, endings or oxygen contents can give very different values."], "caution": "Some of these results are doubtful; see the notes after them.", "substrate": {"formula": "ZrO2", "space_group": "P4_2/nmc", "lattice_lengths_A": [3.596, 3.596, 5.201], "face": "(100)", "cells_in_the_ending": 1, "outer_planes_before_relaxing": "ZrO₂, ZrO₂ at 1.8 Å", "on_the_relaxed_bare_face": "each element's outermost atom lies at a depth of 0.0 Å for O and 0.3 Å for Zr", "hse06_gap_eV": 5.69, "r2scan_rvv10_gap_without_spin_orbit_coupling_eV": 4.58, "spin_orbit_coupling_included": true, "bare_ionisation_energy_eV": 7.11, "bare_electron_affinity_eV": 1.42}, "film": {"formula": "BaPbO3", "space_group": "Imma", "lattice_lengths_A": [6.028, 8.507, 6.11], "face": "(121)", "cells_in_the_ending": 1, "outer_planes_before_relaxing": "O₂, Ba₂Pb₂O at 1.3 Å, O at 1.5 Å, O₂ at 2.6 Å", "on_the_relaxed_bare_face": "each element's outermost atom lies at a depth of 0.0 Å for O, 1.0 Å for Ba and 1.1 Å for Pb", "note": "The lattice lengths are the unstrained crystal's, and the bare levels the strained film's.", "hse06_gap_eV": 0.52, "r2scan_rvv10_gap_without_spin_orbit_coupling_eV": 0.3, "spin_orbit_coupling_included": true, "bare_ionisation_energy_eV": 6.8, "bare_electron_affinity_eV": 6.29}, "fit": "1 cell of BaPbO₃(121) on 3 of ZrO₂(100), with [1-11] along [011], in 56.1 Å² and 179 atoms; the film is strained by +4.9% and +3.1% in the plane and −3.3% along its normal", "values": {"valence_offset_eV": 0.35, "conduction_offset_eV": -4.82, "work_of_separation_J_per_m2": 2.02, "shortest_distance_across_A": 2.01, "interface_dipole_eV": 0.05, "alignment": "straddling (type I), with the lower conduction edge in BaPbO₃ and the higher valence edge in BaPbO₃"}, "standard_errors": {}, "definitions": {"valence_offset_eV": "The film's valence edge less the substrate's.", "conduction_offset_eV": "The film's conduction edge less the substrate's.", "work_of_separation_J_per_m2": "The energy to part the interface into two relaxed slabs, with the film still strained.", "shortest_distance_across_A": "The shortest distance between an atom of the substrate and one of the film.", "interface_dipole_eV": "How far joining raises the film's levels against the substrate's, from where a common vacuum level puts them."}, "search": ["the learned potential PET-MAD, with D3's dispersion, relaxed 32 placings, and has a work of separation of 2.16 J/m² for this one", "ZrO₂ ends, before relaxing and in one cell of its face, in ZrO₂, ZrO₂ at 1.8 Å", "BaPbO₃ ends, before relaxing and in one cell of its face, in O₂, Ba₂Pb₂O at 1.3 Å, O at 1.5 Å, O₂ at 2.6 Å"], "other_endings": [], "bonding": "shortest distance across 2.01 Å (O–Zr, the film's atom first); contacts within 1.17 times their covalent radii and 0.7 Å of both atoms' shortest: O–Zr 5.3 per nm² at 2.01–2.22 Å, Pb–O 3.6 per nm² at 2.22–2.29 Å, Ba–O 7.1 per nm² at 2.79–3.21 Å", "structure": {"cell_A": [[3.596, 5.201, 0.0], [-7.192, 5.201, 0.0], [0.0, 0.0, 56.0]], "symbols": "Zr O O Zr O O Zr O O Zr O O Zr O O Zr O O Zr O O Zr O O Zr O O Zr O O Zr O O Zr O O Zr O O Zr O O Zr O O Zr O O Zr O O Zr O O Zr O O Zr O O Zr O O Zr O O Zr O O Zr O O Zr O O Zr O O Zr O O Zr O O Zr O O Zr O O Zr O O Zr O O Zr O O O O O Ba Pb Pb Ba O O O O O O Ba Pb Pb Ba O O O O O O Ba Pb Pb Ba O O O O O O Ba Pb Pb Ba O O O O O O Ba Pb Pb Ba O O O O O O Ba Pb Pb Ba O O O O O O Ba Pb Pb Ba O O O O O O Ba Pb Pb Ba O O O", "substrate_atoms": 99, "positions_from_the_learned_potential_A": [[-3.6, 7.31, 7.21], [-1.8, 6.18, 6.87], [-1.8, 8.63, 6.93], [-1.8, 4.76, 8.48], [-3.59, 5.95, 8.73], [-3.6, 8.59, 8.76], [-3.59, 7.75, 10.7], [-1.8, 6.8, 10.69], [-5.4, 4.19, 10.54], [-1.8, 5.2, 12.38], [-3.6, 6.24, 12.38], [-3.6, 8.84, 12.38], [-3.6, 7.8, 14.18], [-1.8, 6.76, 14.18], [-5.39, 4.16, 14.18], [-1.8, 5.2, 15.98], [-3.6, 6.24, 15.98], [-3.6, 8.84, 15.98], [-3.6, 7.8, 17.78], [-1.8, 6.76, 17.78], [-5.39, 4.16, 17.78], [-1.8, 5.2, 19.57], [-3.6, 6.24, 19.57], [-3.6, 8.84, 19.57], [-3.59, 7.75, 21.31], [-1.79, 6.82, 21.3], [-5.31, 4.21, 21.41], [-1.8, 4.99, 23.41], [-3.66, 6.16, 23.18], [-3.58, 8.82, 23.11], [-3.61, 7.62, 24.8], [-1.84, 6.42, 25.0], [-1.8, 8.88, 25.0], [-0.0, 2.11, 7.21], [-5.39, 6.18, 6.87], [1.8, 3.43, 6.93], [-5.39, 4.76, 8.48], [0.0, 0.75, 8.73], [-0.0, 3.39, 8.76], [0.0, 2.55, 10.7], [-5.39, 6.8, 10.69], [1.8, 4.19, 10.54], [-5.39, 5.2, 12.38], [0.0, 1.04, 12.38], [0.0, 3.64, 12.38], [0.0, 2.6, 14.18], [-5.39, 6.76, 14.18], [1.8, 4.16, 14.18], [-5.39, 5.2, 15.98], [0.0, 1.04, 15.98], [0.0, 3.64, 15.98], [0.0, 2.6, 17.78], [-5.39, 6.76, 17.78], [1.8, 4.16, 17.78], [-5.39, 5.2, 19.57], [0.0, 1.04, 19.57], [0.0, 3.64, 19.57], [0.01, 2.58, 21.33], [-5.39, 6.83, 21.2], [1.75, 4.18, 21.36], [-5.38, 4.96, 23.42], [0.12, 0.97, 23.15], [-0.17, 3.56, 23.14], [0.03, 2.39, 24.84], [-5.43, 6.35, 25.16], [1.73, 3.77, 24.81], [-0.0, 7.31, 7.21], [1.8, 6.18, 6.87], [-1.8, 3.43, 6.93], [1.8, 4.76, 8.48], [0.0, 5.95, 8.73], [-3.6, 3.39, 8.76], [0.0, 7.75, 10.7], [-1.8, 1.6, 10.69], [-1.8, 4.19, 10.54], [1.8, 5.2, 12.38], [0.0, 6.24, 12.38], [-3.6, 3.64, 12.38], [-3.6, 2.6, 14.18], [-1.8, 1.56, 14.18], [-1.8, 4.16, 14.18], [1.8, 5.2, 15.98], [0.0, 6.24, 15.98], [-3.6, 3.64, 15.98], [-3.6, 2.6, 17.78], [-1.8, 1.56, 17.78], [-1.8, 4.16, 17.78], [1.8, 5.2, 19.57], [0.0, 6.24, 19.57], [-3.6, 3.64, 19.57], [-3.59, 2.61, 21.34], [-1.79, 1.57, 21.36], [-1.86, 4.22, 21.36], [1.84, 5.08, 23.25], [-0.03, 6.12, 23.15], [-3.49, 3.57, 23.23], [-0.04, 7.48, 24.82], [1.86, 6.44, 24.85], [-1.66, 3.84, 25.21], [-6.1, 5.28, 49.1], [-1.06, 4.76, 49.13], [-1.54, 7.8, 47.94], [-3.55, 4.87, 48.12], [-3.42, 9.01, 47.99], [-0.04, 6.13, 48.0], [0.16, 2.43, 48.14], [1.73, 4.68, 47.88], [-2.38, 2.44, 47.09], [-4.38, 7.26, 47.04], [-0.85, 5.3, 46.2], [-6.46, 4.78, 46.17], [0.2, 2.57, 45.32], [1.83, 4.92, 45.1], [-1.74, 3.64, 45.16], [-5.33, 6.29, 45.16], [-1.73, 7.61, 45.12], [-3.66, 4.74, 45.14], [-4.24, 7.78, 43.92], [-2.59, 2.0, 43.91], [-6.28, 5.35, 43.44], [-1.04, 4.76, 43.43], [-1.6, 7.8, 42.34], [-3.55, 4.95, 42.21], [-3.54, 8.89, 42.22], [0.05, 6.29, 42.21], [0.07, 2.43, 42.22], [1.72, 4.79, 42.08], [-2.45, 2.62, 41.0], [-4.4, 7.24, 40.99], [-0.9, 5.39, 40.52], [-6.44, 4.8, 40.51], [0.19, 2.64, 39.42], [1.83, 4.99, 39.29], [-1.75, 3.73, 39.3], [-5.35, 6.33, 39.29], [-1.74, 7.67, 39.3], [-3.68, 4.83, 39.16], [-4.25, 7.86, 38.08], [-2.61, 2.08, 38.07], [-6.3, 5.43, 37.6], [-1.05, 4.84, 37.59], [-1.62, 7.88, 36.5], [-3.57, 5.03, 36.37], [-3.56, 8.97, 36.38], [0.04, 6.37, 36.37], [0.05, 2.51, 36.38], [1.7, 4.87, 36.24], [-2.46, 2.7, 35.16], [-4.41, 7.32, 35.15], [-0.91, 5.47, 34.68], [-6.45, 4.88, 34.67], [0.17, 2.72, 33.58], [1.82, 5.07, 33.45], [-1.77, 3.81, 33.46], [-5.36, 6.41, 33.45], [-1.76, 7.76, 33.46], [-3.7, 4.91, 33.32], [-4.27, 7.94, 32.24], [-2.62, 2.16, 32.23], [-6.32, 5.51, 31.76], [-1.07, 4.92, 31.75], [-1.68, 7.86, 30.59], [-3.58, 5.12, 30.58], [-3.63, 9.07, 30.53], [0.08, 6.41, 30.52], [0.02, 2.59, 30.56], [1.66, 4.92, 30.42], [-2.38, 2.68, 29.36], [-4.66, 7.44, 29.41], [-0.72, 5.17, 28.59], [-6.6, 5.07, 28.67], [0.04, 2.46, 27.01], [1.78, 5.07, 27.36], [-1.93, 3.78, 27.5], [-5.28, 6.43, 27.58], [-1.79, 7.77, 27.92], [-3.72, 4.98, 27.83], [-3.97, 7.93, 26.75], [0.39, 7.41, 26.77]], "relaxed_positions_A": [[-3.6, 7.31, 7.21], [-1.8, 6.18, 6.87], [-1.8, 8.63, 6.93], [-1.8, 4.76, 8.48], [-3.59, 5.95, 8.73], [-3.6, 8.59, 8.76], [-3.59, 7.75, 10.7], [-1.8, 6.8, 10.69], [-5.4, 4.19, 10.54], [-1.8, 5.2, 12.38], [-3.6, 6.24, 12.38], [-3.6, 8.84, 12.38], [-3.6, 7.8, 14.18], [-1.8, 6.76, 14.18], [-5.39, 4.16, 14.18], [-1.8, 5.2, 15.98], [-3.6, 6.24, 15.98], [-3.6, 8.84, 15.98], [-3.6, 7.8, 17.78], [-1.8, 6.76, 17.78], [-5.39, 4.16, 17.78], [-1.8, 5.2, 19.57], [-3.6, 6.24, 19.57], [-3.6, 8.84, 19.57], [-3.6, 7.74, 21.3], [-1.8, 6.79, 21.38], [-5.28, 4.19, 21.42], [-1.8, 5.0, 23.35], [-3.7, 6.18, 23.2], [-3.56, 8.83, 23.11], [-3.6, 7.62, 24.78], [-1.85, 6.39, 25.0], [-1.8, 8.86, 25.02], [-0.0, 2.11, 7.21], [-5.39, 6.18, 6.87], [1.8, 3.43, 6.93], [-5.39, 4.76, 8.48], [0.0, 0.75, 8.73], [-0.0, 3.39, 8.76], [0.0, 2.55, 10.7], [-5.39, 6.8, 10.69], [1.8, 4.19, 10.54], [-5.39, 5.2, 12.38], [0.0, 1.04, 12.38], [0.0, 3.64, 12.38], [0.0, 2.6, 14.18], [-5.39, 6.76, 14.18], [1.8, 4.16, 14.18], [-5.39, 5.2, 15.98], [0.0, 1.04, 15.98], [0.0, 3.64, 15.98], [0.0, 2.6, 17.78], [-5.39, 6.76, 17.78], [1.8, 4.16, 17.78], [-5.39, 5.2, 19.57], [0.0, 1.04, 19.57], [0.0, 3.64, 19.57], [0.02, 2.57, 21.32], [-5.39, 6.81, 21.2], [1.75, 4.15, 21.38], [-5.37, 4.92, 23.41], [0.16, 0.98, 23.16], [-0.24, 3.54, 23.14], [0.03, 2.4, 24.83], [-5.44, 6.32, 25.24], [1.73, 3.75, 24.78], [-0.0, 7.31, 7.21], [1.8, 6.18, 6.87], [-1.8, 3.43, 6.93], [1.8, 4.76, 8.48], [0.0, 5.95, 8.73], [-3.6, 3.39, 8.76], [0.0, 7.75, 10.7], [-1.8, 1.6, 10.69], [-1.8, 4.19, 10.54], [1.8, 5.2, 12.38], [0.0, 6.24, 12.38], [-3.6, 3.64, 12.38], [-3.6, 2.6, 14.18], [-1.8, 1.56, 14.18], [-1.8, 4.16, 14.18], [1.8, 5.2, 15.98], [0.0, 6.24, 15.98], [-3.6, 3.64, 15.98], [-3.6, 2.6, 17.78], [-1.8, 1.56, 17.78], [-1.8, 4.16, 17.78], [1.8, 5.2, 19.57], [0.0, 6.24, 19.57], [-3.6, 3.64, 19.57], [-3.58, 2.6, 21.33], [-1.79, 1.55, 21.39], [-1.88, 4.2, 21.36], [1.89, 5.09, 23.23], [-0.01, 6.1, 23.17], [-3.46, 3.57, 23.26], [-0.06, 7.44, 24.81], [1.88, 6.44, 24.86], [-1.6, 3.84, 25.27], [-6.1, 5.26, 49.04], [-1.06, 4.74, 49.07], [-1.54, 7.78, 47.88], [-3.55, 4.85, 48.06], [-3.43, 8.99, 47.94], [-0.04, 6.1, 47.94], [0.16, 2.4, 48.08], [1.73, 4.66, 47.82], [-2.38, 2.42, 47.03], [-4.38, 7.24, 46.98], [-0.85, 5.28, 46.14], [-6.46, 4.76, 46.11], [0.19, 2.55, 45.26], [1.83, 4.9, 45.04], [-1.74, 3.62, 45.1], [-5.33, 6.26, 45.1], [-1.73, 7.59, 45.07], [-3.66, 4.72, 45.09], [-4.24, 7.76, 43.86], [-2.59, 1.98, 43.85], [-6.28, 5.33, 43.38], [-1.04, 4.74, 43.37], [-1.6, 7.78, 42.28], [-3.55, 4.93, 42.15], [-3.54, 8.87, 42.16], [0.05, 6.27, 42.15], [0.07, 2.41, 42.16], [1.72, 4.77, 42.02], [-2.45, 2.6, 40.94], [-4.4, 7.22, 40.93], [-0.9, 5.37, 40.46], [-6.44, 4.78, 40.45], [0.19, 2.62, 39.36], [1.83, 4.97, 39.23], [-1.75, 3.71, 39.24], [-5.35, 6.31, 39.23], [-1.74, 7.65, 39.24], [-3.69, 4.81, 39.1], [-4.25, 7.84, 38.02], [-2.61, 2.06, 38.01], [-6.3, 5.41, 37.54], [-1.05, 4.82, 37.53], [-1.62, 7.86, 36.44], [-3.57, 5.01, 36.31], [-3.56, 8.95, 36.32], [0.04, 6.35, 36.31], [0.05, 2.49, 36.33], [1.7, 4.85, 36.18], [-2.46, 2.68, 35.1], [-4.41, 7.3, 35.09], [-0.92, 5.45, 34.62], [-6.46, 4.86, 34.61], [0.17, 2.7, 33.52], [1.82, 5.05, 33.39], [-1.77, 3.79, 33.4], [-5.36, 6.39, 33.39], [-1.76, 7.73, 33.4], [-3.7, 4.89, 33.27], [-4.27, 7.92, 32.18], [-2.63, 2.14, 32.17], [-6.32, 5.49, 31.7], [-1.07, 4.9, 31.69], [-1.67, 7.85, 30.58], [-3.58, 5.1, 30.52], [-3.63, 9.05, 30.46], [0.08, 6.38, 30.44], [0.03, 2.58, 30.48], [1.67, 4.91, 30.45], [-2.39, 2.72, 29.35], [-4.66, 7.42, 29.39], [-0.74, 5.19, 28.64], [-6.6, 5.08, 28.68], [0.05, 2.47, 27.04], [1.78, 5.05, 27.28], [-1.93, 3.77, 27.46], [-5.27, 6.43, 27.52], [-1.79, 7.78, 27.89], [-3.72, 4.97, 27.83], [-3.97, 7.94, 26.74], [0.38, 7.38, 26.76]], "largest_force_eV_per_A": 0.033}, "notes_on_the_results": {"warnings": ["The slab of ZrO₂ carries a field, by which its levels are put 0.17 eV higher at the interface than in its middle. The values are less sure for that."]}, "run_times": ["structure search with the learned potential PET-MAD and D3 (179 atoms): 280 s on 16 vCPUs (Intel Xeon).", "r²SCAN+rVV10 potentials and edges of a bulk crystal in our DFT code, 2 runs (6 to 10 atoms): 4 to 17 s each on 16 vCPUs (AMD EPYC).", "HSE06 band edges of a bulk crystal in our DFT code, 2 runs (6 to 10 atoms): 6 to 14 s each on 16 vCPUs (AMD EPYC, Intel Xeon).", "r²SCAN+rVV10 relaxation of a slab in our DFT code, 3 runs (80 to 179 atoms): 95 to 415 s each on 16 vCPUs (AMD EPYC).", "r²SCAN+rVV10 single point of a slab in our DFT code, 3 runs (80 to 179 atoms): 68 to 350 s each on 16 vCPUs (AMD EPYC)."]}